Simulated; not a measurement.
{"series": "A film of wurtzite AlN (0001), 8 cation planes thick, at the polar bulk's lattice, between RuAl(110) electrodes, polarised upwards, with one N moved from the film's outermost layer into the electrode", "what_changes": "the defect's depth, from the bottom", "about": "These values are gathered from the members' own records, and the series may have further members that aren't given here. A pair of members is compared in the methods that have both. The methods disagree on it if two put it in opposite orders, each by more than any stated margin, and it's otherwise too close to tell if one is within that margin. Signs are counted likewise. A percentage is null where the mean size is within the margin. Agreement between methods doesn't show that they're right.", "quantities": [{"quantity": "the energy to make the defect, in eV", "methods_and_checks": ["Each is a shorted, periodic stack at 0 K, relaxed in r²SCAN+rVV10 in VASP from one domain, with interfaces that the learned potential PET-MAD proposed. The other methods are single points on that structure. The electrodes are strained onto the film, by amounts and in cells that can differ between members. An alloy is one ordered arrangement. A stack with an electrode of pure Fe, Co or Ni has collinear spin, and any other has no spin, even if it's magnetic. A defect can trade electrons with the electrodes, and a charged one is then a sheet of charge, which can cost more than a dilute one would. These energies have no measured values to be checked against. Faces of nearly the same energy can have very different barriers, and the search can miss a lower one. Between HfO₂, Hf₀.₅Zr₀.₅O₂ and ZrO₂ on one electrode, beyond the usual shift between those films, 30% of the barriers differed by over 0.25 eV (14% of their mean), and the worst by 2.5 eV, which can reverse the change on switching. So such a difference may come from the face that was found, and not from the film or electrode."], "members": [{"member": "at the bottom face", "note": "There is one in 83 Å², and the emptied site is -0.6 Å above the bottom cation plane and the atom is -4.3 Å above the bottom cation plane. It has doubts on a distorted electrode.", "r²SCAN+rVV10": 2.4, "PBEsol": 1.91, "LDA": 1.9, "RPBE": 2.23}, {"member": "at the top face", "note": "There is one in 83 Å², and the emptied site is 17.0 Å above the bottom cation plane and the atom is 21.9 Å above the bottom cation plane. It has doubts on a distorted electrode.", "r²SCAN+rVV10": 2.86, "PBEsol": 2.49, "LDA": 2.51, "RPBE": 2.62}], "agreement": {"margin": 0.05, "all methods": {"on_each_member's_sign": {"agree": 2, "disagree": 0}, "on_each_pair's_order": {"agree": 1, "disagree": 0}}, "PBEsol against r²SCAN+rVV10": {"on_each_member's_sign": {"agree": 2, "disagree": 0}, "on_each_pair's_order": {"agree": 1, "disagree": 0}, "mean_difference": -0.43, "mean_absolute_difference_as_percent_of_the_mean_size": 16.3, "mean_absolute_difference_in_changes_between_members_as_percent_of_their_mean_size": 26.1}, "LDA against r²SCAN+rVV10": {"on_each_member's_sign": {"agree": 2, "disagree": 0}, "on_each_pair's_order": {"agree": 1, "disagree": 0}, "mean_difference": -0.425, "mean_absolute_difference_as_percent_of_the_mean_size": 16.2, "mean_absolute_difference_in_changes_between_members_as_percent_of_their_mean_size": 32.6}, "RPBE against r²SCAN+rVV10": {"on_each_member's_sign": {"agree": 2, "disagree": 0}, "on_each_pair's_order": {"agree": 1, "disagree": 0}, "mean_difference": -0.205, "mean_absolute_difference_as_percent_of_the_mean_size": 7.8, "mean_absolute_difference_in_changes_between_members_as_percent_of_their_mean_size": 15.2}}}]}